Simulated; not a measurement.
{"formula": "Ag(OH)F", "space_group": "P2_12_12_1", "property": "band gap", "method": {"name": "HSE06, without phonons or spin–orbit coupling", "program": "dft", "known_error": "We have no test on such magnets, and in our tests on 44 magnetic insulators of 3d metals HSE06 missed the measured gap by 0.7 eV on average."}, "notes": ["HSE06's band edges were sought on its k-mesh, at points where the ground state's bands lie at or near their edges, and where its own levels pointed to a narrower gap. So a place that symmetry doesn't fix is usually taken from those bands, and is only rough.", "Coordinates of k are in the reciprocal axes of the conventional cell.", "The remaining notes are on the crystal's structure and ground state.", "r²SCAN can choose the wrong magnetic order, or give one to a crystal that really has none."], "structure": {"cell": {"a": 4.866, "b": 5.37, "c": 6.668}, "sites": [["Ag", "4a", 0.232, 0.0257, 0.1277], ["O", "4a", 0.0028, 0.3709, 0.1217], ["H", "4a", 0.1576, 0.4926, 0.1107], ["F", "4a", 0.0844, 0.3326, 0.6214]], "relaxed_in": "r²SCAN", "starting_structure": "a guess, made by putting other elements into another crystal's structure, and relaxing or resizing it with learned potentials"}, "values": {"band_gap_eV": 1.72, "gap_type": "indirect", "valence_top_at": "near k = (0.24, 0.16, 0)", "conduction_bottom_at": "zone-boundary point k = (0.5, 0.5, 0)", "least_direct_gap_eV": 1.8, "least_direct_gap_at": "zone-boundary point k = (0.5, 0.5, 0)", "sizes_of_the_largest_moments_within_atomic_spheres_μB": {"Ag": 0.52}}, "ground_state": {"method": "r²SCAN", "program": "dft", "energy_above_hull_meV_per_atom": 6, "band_gap_eV": 0.11, "magnetic_order": "antiferromagnetic"}, "run_times": {"this_property": ["HSE06 single point with band energies, 2 runs (16 atoms, 54 k-points, spin-polarised): 64 s (bands at 5 k-points) and 80 s (bands at 8 k-points) on 16 vCPUs (Intel Xeon)."]}}